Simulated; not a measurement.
{"series": "Adsorption of the compounds MCl5 on Si(110), with one H on each top Si atom", "what_changes": "the central atom M", "about": "These values are gathered from the members' own records, and the series may have further members that aren't given here. A pair of members is compared in the methods that have both. The methods disagree on it if two put it in opposite orders, each by more than any stated margin, and it's otherwise too close to tell if one is within that margin. Signs are counted likewise. A percentage is null where the mean size is within the margin. Agreement between methods doesn't show that they're right.", "quantities": [{"quantity": "adsorption energy, in eV", "methods_and_checks": ["Plane-wave PAW DFT, with one adsorbate in a periodic slab's cell. A learned potential proposed the poses, r²SCAN+rVV10 relaxed the best, and the other functionals took its lowest structure, which they relaxed again on metals and left as it was elsewhere, so another form may be lower in them. Each value is for the lowest structure found in which the adsorbate stays whole, counted from the clean slab and the free adsorbate, and is negative for binding. A member that reacted in every start, or in effect in its lowest structure, is missing. Reactions weren't searched for and no barrier was calculated, so a member with no remark on a lower product may be only metastable too. Members can also differ in their cell, as each one's coverage shows, and unlike surfaces in their slab's thickness and in how fully they're ended."], "members": [{"member": "MoCl5", "note": "0.8 per nm²; no bond to the surface; on a denser k-mesh than usual; this state may have a partly filled band, so its energy may depend more than usual on the coverage; its class is unchecked against measurements; its own record has a doubt", "r²SCAN+rVV10": -0.55, "rev-vdW-DF2": -0.53, "RPBE-D3": -0.57}, {"member": "TaCl5", "note": "0.8 per nm²; Ta partly bonded to the surface's H at 2.49 Å; its class is unchecked against measurements", "r²SCAN+rVV10": -0.46, "rev-vdW-DF2": -0.44, "RPBE-D3": -0.46, "HSE06-D3": -0.67, "ωB97M-V": -0.56}, {"member": "WCl5", "note": "0.8 per nm²; W bonded to the surface's H at 2.22 Å; its class is unchecked against measurements", "r²SCAN+rVV10": -0.44, "rev-vdW-DF2": -0.42, "RPBE-D3": -0.48, "HSE06-D3": -0.67, "ωB97M-V": -0.5}], "agreement": {"margin": 0.05, "all methods": {"on_each_member's_sign": {"agree": 3, "disagree": 0}, "on_each_pair's_order": {"agree": 2, "disagree": 0, "too_close_to_tell": 1}}, "rev-vdW-DF2 against r²SCAN+rVV10": {"on_each_member's_sign": {"agree": 3, "disagree": 0}, "on_each_pair's_order": {"agree": 2, "disagree": 0, "too_close_to_tell": 1}, "mean_difference": 0.02, "mean_absolute_difference_as_percent_of_the_mean_size": 4.1, "mean_absolute_difference_in_changes_between_members_as_percent_of_their_mean_size": 0.0}, "RPBE-D3 against r²SCAN+rVV10": {"on_each_member's_sign": {"agree": 3, "disagree": 0}, "on_each_pair's_order": {"agree": 2, "disagree": 0, "too_close_to_tell": 1}, "mean_difference": -0.02, "mean_absolute_difference_as_percent_of_the_mean_size": 4.1, "mean_absolute_difference_in_changes_between_members_as_percent_of_their_mean_size": 36.4}, "HSE06-D3 against r²SCAN+rVV10": {"on_each_member's_sign": {"agree": 2, "disagree": 0}, "on_each_pair's_order": {"agree": 0, "disagree": 0, "too_close_to_tell": 1}, "mean_difference": -0.22, "mean_absolute_difference_as_percent_of_the_mean_size": 48.9, "mean_absolute_difference_in_changes_between_members_as_percent_of_their_mean_size": null}, "ωB97M-V against r²SCAN+rVV10": {"on_each_member's_sign": {"agree": 2, "disagree": 0}, "on_each_pair's_order": {"agree": 0, "disagree": 0, "too_close_to_tell": 1}, "mean_difference": -0.08, "mean_absolute_difference_as_percent_of_the_mean_size": 17.8, "mean_absolute_difference_in_changes_between_members_as_percent_of_their_mean_size": null}}}]}